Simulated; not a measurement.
{"formula": "Ag5Si2Te7", "space_group": "Cc", "property": "Bader charges", "method": {"name": "r²SCAN+rVV10, with Bader's analysis of the density", "program": "our DFT code", "known_error": "In our tests on over 100 crystals, our DFT code's and VASP's mean charges of an element differed by 0.01 e in the median, and by about 0.3 e at most, in perchlorates, where our DFT code's match a calculation with all the electrons."}, "notes": ["Sites are numbered by element in the order of the structure's list, and are given only where an element's atoms differ by 0.05 e or more.", "A Bader charge is not an oxidation state: in a salt it's usually smaller, and in an alloy it also counts how the atoms share the space.", "Our own script averages the atoms' charges, and gives any maximum of the density on a bond between two like atoms of a non-metal or metalloid to those atoms.", "Electrons between the atoms, as in an electride, count as an atom's unless the density has a maximum there.", "The values leave out spin–orbit coupling."], "values": {"mean_charges_e": {"Ag": 0.14, "Si": 0.85, "Te": -0.34}, "charges_of_unlike_sites_e": {"Te1": -0.38, "Te2": -0.33, "Te3": -0.33, "Te4": -0.35, "Te5": -0.35, "Te6": -0.33, "Te7": -0.34}, "mean_basin_volumes_Å3": {"Ag": 24.6, "Si": 16.9, "Te": 37.1}}, "structure": {"cell": {"a": 19.361, "b": 7.52, "c": 11.454, "beta": 91.97}, "sites": [["Ag", "4a", 0, 0.1304, 0], ["Ag", "4a", 0.0648, 0.3206, 0.3392], ["Ag", "4a", 0.2128, 0.3158, 0.058], ["Ag", "4a", 0.2803, 0.1649, 0.4354], ["Ag", "4a", 0.4309, 0.1844, 0.1527], ["Si", "4a", 0.144, 0.1686, 0.7273], ["Si", "4a", 0.3546, 0.3288, 0.7896], ["Te", "4a", 0.0521, 0.1942, 0.5672], ["Te", "4a", 0.1038, 0.335, 0.9027], ["Te", "4a", 0.1791, 0.1487, 0.2631], ["Te", "4a", 0.2479, 0.3373, 0.6417], ["Te", "4a", 0.3306, 0.1707, 0.9758], ["Te", "4a", 0.3879, 0.3588, 0.3449], ["Te", "4a", 0.4525, 0.1763, 0.6911]], "relaxed_in": "r²SCAN+rVV10", "starting_structure": "a guess, made by putting other elements into another crystal's structure, and relaxing or resizing it with learned potentials"}, "ground_state": {"method": "r²SCAN+rVV10", "program": "our DFT code", "energy_above_hull_meV_per_atom": 23, "magnetic_order": "none"}, "notes_on_the_results": {"notes": ["The remaining notes are on the crystal's structure and ground state.", "The ground state's Fermi level lies about 0.3 eV below a gap of about 1.1 eV, with 2 holes between them for every 28 atoms.", "Spin–orbit coupling takes the ground state's density of states at the Fermi level from 0.46 to 0.34 per eV per atom."]}, "run_times": {"this_property": ["Our DFT code, r²SCAN+rVV10 single point with Bader charges (28 atoms, 120 k-points): 2.1 min on 16 vCPUs (AMD EPYC)."]}}